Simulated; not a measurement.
{"material": "Cmcm ZrSi(111) on Pnnm In₄Se₃(010)", "family": "metals on semiconductors and insulators", "design": {"substrate": "In4Se3", "film": "ZrSi", "fit": 1}, "method": "One abrupt interface between two stoichiometric slabs in vacuum, at 0 K, with the film strained to the substrate. Indices are on the axes of each space group's standard setting. Each crystal was relaxed beforehand in r²SCAN+rVV10 in VASP. The learned potential PET-MAD ranked its faces and endings, and with D3 chose the arrangement, and but for magnetic metals and some other magnets set the film's thinning and inner displacements and each slab's far face, which DFT holds as they are. r²SCAN+rVV10 in our DFT code (PAW, 480 eV, dipole correction) relaxed up to 6 Å on each side of the interface, and the same atoms of each slab alone, for up to three pairs of endings. The values are those of the pair with the highest work of separation less the cost of its two cuts, which is the potential's less what the bare slabs gain in DFT. Band edges are those of the unstrained bulk crystals in HSE06, plus any spin–orbit shift from r²SCAN in VASP, lined up by the atoms' potentials in each slab's middle, and followed to the interface along any field there.", "check_against_measurements": {"summary": "The barriers were compared with published measurements on 249 pairs, whatever face was measured and with a pair's two barriers related by its measured gap, and were 0.45 eV off for electrons and 0.53 for holes (root mean square), with the largest misses on wide gaps. Their differences between two substrates under one metal beat predicting none, though for electrons only narrowly without the gaps of over 5 eV, but those between two metals on one substrate didn't: they were 0.44 eV off against 0.38, though 70% of those measured at 0.2 eV or more had the right sign. The works were compared with those of 62 pairs, mostly from liquid drops on ceramics or glass and then raised by 28% (the median by which the solid metals' calculated surface energies exceed their liquids' measured surface tensions), and were 0.76 J/m² too high on average, most of all on nitrides, SiC and diamond, and their differences were worse than predicting none (1.04 against 0.54 J/m²). The dipole is unchecked. Where two metals' barriers were calculated to differ by 0.65 eV or more, the measured difference was typically a third of that, so a ranking of metals is the calculation's, and may not hold in real contacts. The 25 electron barriers that were calculated at 0.6 eV or less, with 1.5 eV or more for holes, were 0.5 eV too low on average. About a fifth of the library was added after this comparison: most of its magnets, ordered alloys and semimetals, every crystal of over 24 atoms, and those with Pr, Nd or a noble gas. Eleven electron barriers with those metals, seven of them Cr's, were then 0.77 eV off, or 0.43 without Cr on BN, which was 2.2 eV too low. Three more were stopped unfinished.", "properties": {"electron barrier": {"bar": "missed, with an error in a change of substrate of 0.63 eV, against a bar of 0.40 and 1.31 for predicting no change", "least_change_taken_as_resolved": "0.65 eV"}, "hole barrier": {"bar": "missed, with an error in a change of substrate of 0.80 eV, against a bar of 0.40 and 1.71 for predicting no change", "least_change_taken_as_resolved": "0.8 eV"}}, "failed": {"a barrier's change between two metals on one substrate": "an error of 0.44 eV, against a bar of 0.40 and 0.38 for predicting no change", "work of separation": "an error in a change of 1.04 J/m², against a bar of 0.45 and 0.54 for predicting no change"}}, "known_limit": "Against measurements of liquid metals on crystals with a gap, this method's works of separation did worse than predicting no change. They are those of ideal, clean faces, and can be many times the measured ones, above all on diamond, SiC and nitrides.", "warnings": ["Only those faces of In₄Se₃ that have small cells were tried, so it may have one of lower energy.", "Nothing tests how far the two crystals would react in time, or whether this interface could be grown. Other faces, endings or oxygen contents can give very different values."], "caution": "Some of these results are doubtful; see the notes after them.", "substrate": {"formula": "In4Se3", "space_group": "Pnnm", "lattice_lengths_A": [12.372, 15.444, 4.085], "face": "(010)", "cells_in_the_ending": 1, "outer_planes_before_relaxing": "InSe, In at 1.7 Å, Se at 2.6 Å", "on_the_relaxed_bare_face": "each element's outermost atom lies at a depth of 0.0 Å for Se and 0.4 Å for In", "hse06_gap_eV": 0.62, "r2scan_rvv10_gap_without_spin_orbit_coupling_eV": 0.45, "spin_orbit_coupling_included": true, "bare_ionisation_energy_eV": 4.86, "bare_electron_affinity_eV": 4.23}, "film": {"formula": "ZrSi", "space_group": "Cmcm", "lattice_lengths_A": [3.763, 9.933, 3.751], "face": "(111)", "cells_in_the_ending": 1, "outer_planes_before_relaxing": "ZrSi, ZrSi at 0.8 Å, ZrSi at 2.7 Å", "on_the_relaxed_bare_face": "each element's outermost atom lies at a depth of 0.0 Å for Si and 0.4 Å for Zr", "note": "The lattice lengths are the unstrained crystal's, and the bare levels the strained film's.", "bare_work_function_eV": 4.11}, "fit": "4 cells of ZrSi(111) on 2 of In₄Se₃(010), with [3-1-2] along [001], in 101.1 Å² and 164 atoms; the film is strained by −2.8% and −4.9% in the plane and +1.5% along its normal", "values": {"electron_barrier_eV": -0.09, "hole_barrier_eV": 0.71, "work_of_separation_J_per_m2": 0.61, "shortest_distance_across_A": 2.76, "interface_dipole_eV": -0.03}, "standard_errors": {"electron_barrier_eV": 0.2, "hole_barrier_eV": 0.2, "interface_dipole_eV": 0.2}, "definitions": {"electron_barrier_eV": "The substrate's conduction edge less the Fermi level.", "hole_barrier_eV": "The Fermi level less the substrate's valence edge.", "work_of_separation_J_per_m2": "The energy to part the interface into two relaxed slabs, with the film still strained.", "shortest_distance_across_A": "The shortest distance between an atom of the substrate and one of the film.", "interface_dipole_eV": "How far joining raises the film's levels against the substrate's, from where a common vacuum level puts them.", "standard_errors": "Rough allowances for tied endings, a field in a slab, charge in r²SCAN's bands or a semimetal's gap on the k-mesh. They aren't statistical, and leave out the method's own error."}, "search": ["the learned potential PET-MAD, with D3's dispersion, relaxed 32 placings, and has a work of separation of 0.74 J/m² for this one", "In₄Se₃ ends, before relaxing and in one cell of its face, in InSe, In at 1.7 Å, Se at 2.6 Å", "ZrSi ends, before relaxing and in one cell of its face, in ZrSi, ZrSi at 0.8 Å, ZrSi at 2.7 Å"], "other_endings": [], "bonding": "shortest distance across 2.76 Å (Si–In, the film's atom first); contacts within 1.17 times their covalent radii and 0.7 Å of both atoms' shortest: Si–In 2.0 per nm² at 2.76–2.88 Å, Zr–Se 4.0 per nm² at 2.78–3.10 Å, Zr–In 4.0 per nm² at 2.95–3.28 Å", "structure": {"cell_A": [[8.17, 0.0, 0.0], [0.0, 12.372, 0.0], [0.0, 0.0, 51.84]], "symbols": "In Se In Se In In Se Se In In Se In Se In In Se In Se In In Se Se In In Se In Se In In Se In Se In In Se Se In In Se In Se In In Se In Se In In Se Se In In Se In Se In In Se In Se In In Se Se In In Se In Se In In Se In Se In In Se Se In In Se In Se In Si Zr Zr Si Si Zr Zr Si Si Zr Zr Si Si Zr Zr Si Si Zr Zr Si Si Zr Zr Si Si Zr Zr Si Si Zr Zr Si Si Zr Zr Si Si Zr Zr Si Si Zr Zr Si Si Zr Zr Si Si Zr Zr Si Si Zr Zr Si Si Zr Zr Si Si Zr Zr Si Si Zr Zr Si Si Zr Zr Si Si Zr Zr Si Si Zr Zr Si", "substrate_atoms": 84, "positions_from_the_learned_potential_A": [[8.17, 11.02, 6.97], [8.17, 8.15, 6.6], [2.04, 7.89, 8.23], [2.04, 10.44, 9.27], [2.05, 6.51, 10.64], [8.17, 10.43, 11.1], [2.05, 1.74, 11.12], [0.01, 7.88, 11.89], [2.04, 4.15, 12.17], [0.01, 0.52, 12.42], [0.0, 4.32, 13.93], [2.04, 7.49, 14.28], [2.04, 10.44, 14.29], [0.0, 1.78, 14.89], [0.0, 10.59, 15.96], [2.04, 1.93, 16.56], [2.04, 4.88, 16.57], [0.0, 8.05, 16.93], [0.0, 12.06, 18.32], [2.04, 8.18, 18.68], [0.0, 4.46, 18.96], [2.04, 10.65, 19.62], [0.0, 1.99, 19.89], [2.04, 5.87, 20.26], [2.04, 1.87, 21.65], [0.0, 11.07, 22.01], [0.0, 8.11, 22.01], [2.04, 4.41, 22.61], [2.04, 7.97, 23.69], [0.0, 4.26, 24.28], [0.0, 1.3, 24.29], [2.04, 10.51, 24.65], [2.01, 6.72, 26.17], [0.0, 10.33, 26.4], [2.06, 1.76, 26.67], [8.15, 7.95, 27.5], [2.09, 4.29, 27.58], [0.06, 0.34, 27.91], [8.13, 4.32, 29.38], [0.05, 1.79, 30.28], [2.19, 2.09, 31.88], [2.59, 5.22, 31.46], [4.08, 11.02, 6.97], [4.08, 8.15, 6.6], [6.12, 7.89, 8.23], [6.13, 10.44, 9.27], [6.14, 6.51, 10.64], [4.08, 10.43, 11.1], [6.14, 1.74, 11.12], [4.09, 7.88, 11.89], [6.13, 4.15, 12.17], [4.1, 0.52, 12.42], [4.09, 4.32, 13.93], [6.13, 7.49, 14.28], [6.13, 10.44, 14.29], [4.09, 1.78, 14.89], [4.09, 10.59, 15.96], [6.13, 1.93, 16.56], [6.13, 4.88, 16.57], [4.09, 8.05, 16.93], [4.09, 12.06, 18.32], [6.13, 8.18, 18.68], [4.09, 4.46, 18.96], [6.13, 10.65, 19.62], [4.09, 1.99, 19.89], [6.13, 5.87, 20.26], [6.13, 1.87, 21.65], [4.09, 11.07, 22.01], [4.09, 8.11, 22.01], [6.13, 4.41, 22.61], [6.13, 7.97, 23.69], [4.09, 4.26, 24.28], [4.09, 1.3, 24.29], [6.13, 10.51, 24.65], [6.09, 6.76, 26.18], [4.08, 10.29, 26.37], [6.16, 1.71, 26.7], [4.05, 7.94, 27.51], [6.16, 4.27, 27.47], [4.08, 0.3, 27.81], [4.1, 4.23, 29.44], [4.14, 1.59, 30.22], [6.14, 1.58, 31.9], [7.67, 5.33, 32.0], [1.87, 0.28, 45.24], [0.22, 2.25, 44.83], [7.59, 11.51, 44.27], [5.93, 1.19, 44.35], [7.58, 1.3, 42.48], [1.84, 0.24, 42.34], [5.1, 0.22, 41.76], [7.51, 11.52, 41.57], [5.13, 2.39, 39.91], [7.55, 1.33, 39.73], [6.72, 10.58, 39.16], [5.05, 0.23, 38.99], [6.74, 0.38, 37.3], [5.07, 2.4, 37.14], [0.16, 2.38, 36.63], [6.68, 10.6, 36.4], [4.25, 1.4, 34.67], [6.67, 0.38, 34.53], [1.8, 0.4, 34.02], [0.13, 2.38, 33.93], [1.87, 6.46, 45.24], [0.22, 8.44, 44.83], [7.59, 5.32, 44.27], [5.93, 7.37, 44.35], [7.58, 7.49, 42.48], [1.84, 6.42, 42.34], [5.1, 6.41, 41.76], [7.51, 5.33, 41.57], [5.13, 8.58, 39.91], [7.55, 7.51, 39.73], [6.72, 4.39, 39.16], [5.05, 6.42, 38.99], [6.75, 6.57, 37.31], [5.07, 8.58, 37.12], [0.16, 8.57, 36.53], [6.66, 4.41, 36.41], [4.25, 7.63, 34.54], [6.7, 6.57, 34.58], [1.79, 6.54, 33.98], [0.14, 8.55, 33.63], [5.96, 3.37, 45.24], [4.31, 5.34, 44.83], [3.5, 2.23, 44.27], [1.85, 4.28, 44.35], [3.49, 4.39, 42.48], [5.93, 3.33, 42.34], [1.02, 3.31, 41.76], [3.43, 2.24, 41.57], [1.04, 5.48, 39.91], [3.46, 4.42, 39.73], [2.63, 1.3, 39.16], [0.97, 3.32, 38.99], [2.66, 3.48, 37.3], [0.99, 5.5, 37.15], [4.25, 5.48, 36.54], [2.59, 1.32, 36.42], [0.2, 4.53, 34.71], [2.62, 3.45, 34.55], [5.9, 3.43, 33.97], [4.26, 5.44, 33.71], [5.96, 9.55, 45.24], [4.31, 11.53, 44.83], [3.5, 8.41, 44.27], [1.85, 10.47, 44.35], [3.49, 10.58, 42.48], [5.93, 9.52, 42.34], [1.02, 9.5, 41.76], [3.43, 8.42, 41.57], [1.04, 11.67, 39.91], [3.46, 10.6, 39.73], [2.63, 7.48, 39.16], [0.97, 9.51, 38.99], [2.66, 9.65, 37.31], [0.99, 11.67, 37.13], [4.25, 11.65, 36.56], [2.59, 7.5, 36.38], [0.16, 10.71, 34.54], [2.58, 9.66, 34.6], [5.88, 9.64, 34.05], [4.2, 11.61, 33.7]], "relaxed_positions_A": [[8.17, 11.02, 6.97], [8.17, 8.15, 6.6], [2.04, 7.89, 8.23], [2.04, 10.44, 9.27], [2.05, 6.51, 10.64], [8.17, 10.43, 11.1], [2.05, 1.74, 11.12], [0.01, 7.88, 11.89], [2.04, 4.15, 12.17], [0.01, 0.52, 12.42], [0.0, 4.32, 13.93], [2.04, 7.49, 14.28], [2.04, 10.44, 14.29], [0.0, 1.78, 14.89], [0.0, 10.59, 15.96], [2.04, 1.93, 16.56], [2.04, 4.88, 16.57], [0.0, 8.05, 16.93], [0.0, 12.06, 18.32], [2.04, 8.18, 18.68], [0.0, 4.46, 18.96], [2.04, 10.65, 19.62], [0.0, 1.99, 19.89], [2.04, 5.87, 20.26], [2.04, 1.87, 21.65], [0.0, 11.07, 22.01], [0.0, 8.11, 22.01], [2.04, 4.41, 22.61], [2.04, 7.97, 23.69], [0.0, 4.26, 24.28], [0.0, 1.3, 24.29], [2.04, 10.51, 24.65], [2.04, 6.72, 26.17], [0.0, 10.33, 26.39], [2.06, 1.78, 26.63], [8.17, 7.96, 27.49], [2.09, 4.3, 27.57], [0.05, 0.36, 27.87], [8.17, 4.34, 29.33], [0.06, 1.81, 30.24], [2.19, 2.1, 31.85], [2.69, 5.35, 31.5], [4.08, 11.02, 6.97], [4.08, 8.15, 6.6], [6.12, 7.89, 8.23], [6.13, 10.44, 9.27], [6.14, 6.51, 10.64], [4.08, 10.43, 11.1], [6.14, 1.74, 11.12], [4.09, 7.88, 11.89], [6.13, 4.15, 12.17], [4.1, 0.52, 12.42], [4.09, 4.32, 13.93], [6.13, 7.49, 14.28], [6.13, 10.44, 14.29], [4.09, 1.78, 14.89], [4.09, 10.59, 15.96], [6.13, 1.93, 16.56], [6.13, 4.88, 16.57], [4.09, 8.05, 16.93], [4.09, 12.06, 18.32], [6.13, 8.18, 18.68], [4.09, 4.46, 18.96], [6.13, 10.65, 19.62], [4.09, 1.99, 19.89], [6.13, 5.87, 20.26], [6.13, 1.87, 21.65], [4.09, 11.07, 22.01], [4.09, 8.11, 22.01], [6.13, 4.41, 22.61], [6.13, 7.97, 23.69], [4.09, 4.26, 24.28], [4.09, 1.3, 24.29], [6.13, 10.51, 24.65], [6.11, 6.76, 26.18], [4.08, 10.3, 26.36], [6.15, 1.77, 26.69], [4.07, 7.96, 27.51], [6.15, 4.32, 27.53], [4.07, 0.32, 27.79], [4.1, 4.21, 29.42], [4.16, 1.56, 30.22], [6.18, 1.59, 31.88], [7.73, 5.36, 32.04], [1.81, 0.3, 45.3], [0.16, 2.27, 44.89], [7.52, 11.53, 44.33], [5.87, 1.21, 44.41], [7.51, 1.32, 42.54], [1.78, 0.26, 42.4], [5.04, 0.24, 41.82], [7.45, 11.54, 41.63], [5.06, 2.42, 39.97], [7.48, 1.35, 39.79], [6.65, 10.6, 39.22], [4.99, 0.26, 39.05], [6.7, 0.38, 37.36], [5.04, 2.42, 37.2], [0.13, 2.38, 36.66], [6.67, 10.6, 36.42], [4.26, 1.42, 34.7], [6.66, 0.38, 34.6], [1.8, 0.4, 34.02], [0.13, 2.38, 33.96], [1.81, 6.49, 45.3], [0.16, 8.46, 44.89], [7.52, 5.34, 44.33], [5.87, 7.4, 44.41], [7.51, 7.51, 42.54], [1.78, 6.45, 42.4], [5.04, 6.43, 41.82], [7.45, 5.35, 41.63], [5.06, 8.6, 39.97], [7.48, 7.54, 39.79], [6.65, 4.42, 39.22], [4.99, 6.44, 39.05], [6.71, 6.57, 37.37], [5.04, 8.6, 37.17], [0.15, 8.57, 36.58], [6.65, 4.42, 36.44], [4.27, 7.65, 34.57], [6.7, 6.57, 34.63], [1.79, 6.55, 34.03], [0.15, 8.56, 33.68], [5.89, 3.39, 45.3], [4.24, 5.37, 44.89], [3.44, 2.25, 44.33], [1.78, 4.31, 44.41], [3.43, 4.42, 42.54], [5.86, 3.36, 42.4], [0.95, 3.34, 41.82], [3.36, 2.26, 41.63], [0.98, 5.51, 39.97], [3.4, 4.44, 39.79], [2.57, 1.32, 39.22], [0.9, 3.35, 39.05], [2.62, 3.48, 37.36], [0.96, 5.52, 37.2], [4.22, 5.47, 36.59], [2.56, 1.32, 36.45], [0.2, 4.54, 34.73], [2.6, 3.46, 34.6], [5.9, 3.43, 33.97], [4.26, 5.44, 33.76], [5.89, 9.58, 45.3], [4.24, 11.55, 44.89], [3.44, 8.44, 44.33], [1.78, 10.49, 44.41], [3.43, 10.6, 42.54], [5.86, 9.54, 42.4], [0.95, 9.52, 41.82], [3.36, 8.45, 41.63], [0.98, 11.7, 39.97], [3.4, 10.63, 39.79], [2.57, 7.51, 39.22], [0.9, 9.53, 39.05], [2.62, 9.66, 37.38], [0.95, 11.69, 37.19], [4.22, 11.65, 36.6], [2.59, 7.51, 36.43], [0.18, 10.74, 34.55], [2.59, 9.67, 34.68], [5.89, 9.65, 34.05], [4.2, 11.61, 33.74]], "largest_force_eV_per_A": 0.018}, "notes_on_the_results": {"warnings": ["The Fermi level has reached r²SCAN's own conduction band, whose carriers hold it back, so the barriers are less sure. The edges are read just behind the relaxed atoms.", "A negative barrier's size isn't reliable, since the edges were corrected after the charge had settled, and the k-mesh misses the band's extremum. It means that there is little or no barrier, and that the other is about the gap.", "The joined cell has rearranged, moving an atom of In in In₄Se₃ by 1.7 Å, and another search could end elsewhere.", "The crystals have begun to react or mix, and the values include that. These atoms have lost at least half of their shortest bonds to their own crystal, and are bonded to the other: 1 In of In₄Se₃ (from Se to Si)."]}, "run_times": ["structure search with the learned potential PET-MAD and D3 (164 atoms): 291 s on 16 vCPUs (AMD EPYC).", "r²SCAN+rVV10 potentials and edges of a bulk crystal in our DFT code (28 atoms): 11 s on 16 vCPUs (AMD EPYC).", "HSE06 band edges of a bulk crystal in our DFT code (28 atoms): 13 s on 60 vCPUs (AMD EPYC).", "r²SCAN+rVV10 relaxation of a slab in our DFT code, 3 runs (80 to 164 atoms): 53 to 549 s each on 16 vCPUs (AMD EPYC).", "r²SCAN+rVV10 single point of a slab in our DFT code (164 atoms): 349 s on 60 vCPUs (Intel Xeon).", "r²SCAN+rVV10 single point of a slab in our DFT code, 2 runs (80 to 84 atoms): 46 to 374 s each on 16 vCPUs (AMD EPYC, Intel Xeon)."]}